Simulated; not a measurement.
{"series": "Ta clusters on Cu(100)", "what_changes": "the number of atoms", "about": "These values are gathered from the members' own records, and the series may have further members that aren't given here. A pair of members is compared in the methods that have both. The methods disagree on it if two put it in opposite orders, each by more than any stated margin, and it's otherwise too close to tell if one is within that margin. Signs are counted likewise. A percentage is null where the mean size is within the margin. Agreement between methods doesn't show that they're right.", "quantities": [{"quantity": "binding of the last atom, against a lone adatom, in eV", "methods_and_checks": ["Slab DFT in our DFT code, on the lowest flat and heaped clusters that a search with learned potentials and DFT found. Each semilocal method relaxed those, and any hybrid's or VASP's values are single points. A positive binding is a gain. One that breaks or much stretches a bond of the slab counts as reacted, and is used only where no other was found, or where most clusters react. A cluster is heaped if an atom sits on top of others, or stands over 1.2 Å above one and clearly further from the slab, so an upright one counts. Any other is called flat, and can be tilted, puckered or even three-dimensional. Either may be a saddle. This method missed our own marks against measurements. In r²SCAN+rVV10, dimers' binding on metals had a median error of 47% (0.09 eV; always guessing the measured median gives 34%), too strong in 6 of 14, with the right sign in 10 of 11 changes over 0.1 eV. Lone atoms' binding, nearly all on metals, had a median error of 26% (0.53 eV; always guessing the measured median gives 15%), too strong in 21 of 26, with the right sign in 48 of 62 changes over 0.1 eV. Whether the flat cluster of six is the lower gave the observed wetting in 50 of 59 pairs, and wrongly said 'wets' in 9 and 'does not wet' in 0, while guessing that metals alone are wetted gets 50. No nitride, silica or passivated face was among these. The search can miss a form's lowest cluster, and the slab, its mesh or a sheet's cell can be too small. A search of twice the effort from another seed, on 25 random pairs whose surface mostly stays intact, ended over 0.1 eV lower for 8 of 129 structures and as much higher for 1 (by at most 1.2 eV, or 11% of that one's binding against free atoms). It found 6 forms that the first hadn't, and missed 3. With a denser mesh (and a metal one layer thicker) or a wider sheet, the binding per atom of 12 clusters of four against free atoms moved by at most 0.09 eV (2%). Heaped less flat moved by at most 0.11 eV (10% of its mean size), but for one case whose new search missed the lowest heap, by 2.0 eV."], "members": [{"member": "2 atoms", "r²SCAN+rVV10": 2.16, "RPBE": 2.24, "PBEsol": 2.2}, {"member": "3 atoms", "r²SCAN+rVV10": 2.44, "RPBE": 2.49, "PBEsol": 2.48}, {"member": "4 atoms", "r²SCAN+rVV10": 2.77, "RPBE": 2.76, "PBEsol": 2.81}, {"member": "5 atoms", "r²SCAN+rVV10": 2.09, "RPBE": 2.4, "PBEsol": 2.11}, {"member": "6 atoms", "note": "A reacted structure lies 0.5 eV lower in r²SCAN+rVV10. Its own record lists doubts.", "r²SCAN+rVV10": 2.36, "RPBE": 1.98, "PBEsol": 2.37}], "agreement": {"margin": 0.05, "all methods": {"on_each_member's_sign": {"agree": 5, "disagree": 0}, "on_each_pair's_order": {"agree": 7, "disagree": 3}}, "RPBE against r²SCAN+rVV10": {"on_each_member's_sign": {"agree": 5, "disagree": 0}, "on_each_pair's_order": {"agree": 7, "disagree": 3}, "mean_difference": 0.01, "mean_absolute_difference_as_percent_of_the_mean_size": 7.0, "mean_absolute_difference_in_changes_between_members_as_percent_of_their_mean_size": 89.6}, "PBEsol against r²SCAN+rVV10": {"on_each_member's_sign": {"agree": 5, "disagree": 0}, "on_each_pair's_order": {"agree": 10, "disagree": 0}, "mean_difference": 0.03, "mean_absolute_difference_as_percent_of_the_mean_size": 1.3, "mean_absolute_difference_in_changes_between_members_as_percent_of_their_mean_size": 4.9}}}, {"quantity": "energy per atom over the bulk metal, in eV", "methods_and_checks": ["Slab DFT in our DFT code, on the lowest flat and heaped clusters that a search with learned potentials and DFT found. Each semilocal method relaxed those, and any hybrid's or VASP's values are single points. A positive binding is a gain. One that breaks or much stretches a bond of the slab counts as reacted, and is used only where no other was found, or where most clusters react. A cluster is heaped if an atom sits on top of others, or stands over 1.2 Å above one and clearly further from the slab, so an upright one counts. Any other is called flat, and can be tilted, puckered or even three-dimensional. Either may be a saddle. This method missed our own marks against measurements. In r²SCAN+rVV10, dimers' binding on metals had a median error of 47% (0.09 eV; always guessing the measured median gives 34%), too strong in 6 of 14, with the right sign in 10 of 11 changes over 0.1 eV. Lone atoms' binding, nearly all on metals, had a median error of 26% (0.53 eV; always guessing the measured median gives 15%), too strong in 21 of 26, with the right sign in 48 of 62 changes over 0.1 eV. Whether the flat cluster of six is the lower gave the observed wetting in 50 of 59 pairs, and wrongly said 'wets' in 9 and 'does not wet' in 0, while guessing that metals alone are wetted gets 50. No nitride, silica or passivated face was among these. The search can miss a form's lowest cluster, and the slab, its mesh or a sheet's cell can be too small. A search of twice the effort from another seed, on 25 random pairs whose surface mostly stays intact, ended over 0.1 eV lower for 8 of 129 structures and as much higher for 1 (by at most 1.2 eV, or 11% of that one's binding against free atoms). It found 6 forms that the first hadn't, and missed 3. With a denser mesh (and a metal one layer thicker) or a wider sheet, the binding per atom of 12 clusters of four against free atoms moved by at most 0.09 eV (2%). Heaped less flat moved by at most 0.11 eV (10% of its mean size), but for one case whose new search missed the lowest heap, by 2.0 eV."], "members": [{"member": "2 atoms", "r²SCAN+rVV10": 2.63, "RPBE": 2.54, "PBEsol": 2.57}, {"member": "3 atoms", "r²SCAN+rVV10": 2.17, "RPBE": 2.08, "PBEsol": 2.11}, {"member": "4 atoms", "r²SCAN+rVV10": 1.87, "RPBE": 1.79, "PBEsol": 1.8}, {"member": "5 atoms", "r²SCAN+rVV10": 1.82, "RPBE": 1.68, "PBEsol": 1.75}, {"member": "6 atoms", "note": "A reacted structure lies 0.5 eV lower in r²SCAN+rVV10. Its own record lists doubts.", "r²SCAN+rVV10": 1.74, "RPBE": 1.68, "PBEsol": 1.68}], "agreement": {"margin": 0.04, "all methods": {"on_each_member's_sign": {"agree": 5, "disagree": 0}, "on_each_pair's_order": {"agree": 9, "disagree": 0, "too_close_to_tell": 1}}, "RPBE against r²SCAN+rVV10": {"on_each_member's_sign": {"agree": 5, "disagree": 0}, "on_each_pair's_order": {"agree": 9, "disagree": 0, "too_close_to_tell": 1}, "mean_difference": -0.092, "mean_absolute_difference_as_percent_of_the_mean_size": 4.5, "mean_absolute_difference_in_changes_between_members_as_percent_of_their_mean_size": 8.0}, "PBEsol against r²SCAN+rVV10": {"on_each_member's_sign": {"agree": 5, "disagree": 0}, "on_each_pair's_order": {"agree": 10, "disagree": 0}, "mean_difference": -0.064, "mean_absolute_difference_as_percent_of_the_mean_size": 3.1, "mean_absolute_difference_in_changes_between_members_as_percent_of_their_mean_size": 1.4}}}, {"quantity": "heaped less flat, for the whole cluster (positive if flat is lower), in eV", "methods_and_checks": ["Slab DFT in our DFT code, on the lowest flat and heaped clusters that a search with learned potentials and DFT found. Each semilocal method relaxed those, and any hybrid's or VASP's values are single points. A positive binding is a gain. One that breaks or much stretches a bond of the slab counts as reacted, and is used only where no other was found, or where most clusters react. A cluster is heaped if an atom sits on top of others, or stands over 1.2 Å above one and clearly further from the slab, so an upright one counts. Any other is called flat, and can be tilted, puckered or even three-dimensional. Either may be a saddle. This method missed our own marks against measurements. In r²SCAN+rVV10, dimers' binding on metals had a median error of 47% (0.09 eV; always guessing the measured median gives 34%), too strong in 6 of 14, with the right sign in 10 of 11 changes over 0.1 eV. Lone atoms' binding, nearly all on metals, had a median error of 26% (0.53 eV; always guessing the measured median gives 15%), too strong in 21 of 26, with the right sign in 48 of 62 changes over 0.1 eV. Whether the flat cluster of six is the lower gave the observed wetting in 50 of 59 pairs, and wrongly said 'wets' in 9 and 'does not wet' in 0, while guessing that metals alone are wetted gets 50. No nitride, silica or passivated face was among these. The search can miss a form's lowest cluster, and the slab, its mesh or a sheet's cell can be too small. A search of twice the effort from another seed, on 25 random pairs whose surface mostly stays intact, ended over 0.1 eV lower for 8 of 129 structures and as much higher for 1 (by at most 1.2 eV, or 11% of that one's binding against free atoms). It found 6 forms that the first hadn't, and missed 3. With a denser mesh (and a metal one layer thicker) or a wider sheet, the binding per atom of 12 clusters of four against free atoms moved by at most 0.09 eV (2%). Heaped less flat moved by at most 0.11 eV (10% of its mean size), but for one case whose new search missed the lowest heap, by 2.0 eV."], "members": [{"member": "4 atoms", "r²SCAN+rVV10": 1.39, "RPBE": 0.93, "PBEsol": 1.36}, {"member": "5 atoms", "r²SCAN+rVV10": -0.34, "RPBE": -0.71, "PBEsol": -0.35}, {"member": "6 atoms", "note": "A reacted structure lies 0.5 eV lower in r²SCAN+rVV10. Its own record lists doubts.", "r²SCAN+rVV10": 0.11, "RPBE": -0.06, "PBEsol": 0.23}], "agreement": {"margin": 0.05, "all methods": {"on_each_member's_sign": {"agree": 2, "disagree": 1}, "on_each_pair's_order": {"agree": 3, "disagree": 0}}, "RPBE against r²SCAN+rVV10": {"on_each_member's_sign": {"agree": 2, "disagree": 1}, "on_each_pair's_order": {"agree": 3, "disagree": 0}, "mean_difference": -0.333, "mean_absolute_difference_as_percent_of_the_mean_size": 54.3, "mean_absolute_difference_in_changes_between_members_as_percent_of_their_mean_size": 16.8}, "PBEsol against r²SCAN+rVV10": {"on_each_member's_sign": {"agree": 3, "disagree": 0}, "on_each_pair's_order": {"agree": 3, "disagree": 0}, "mean_difference": 0.0267, "mean_absolute_difference_as_percent_of_the_mean_size": 8.7, "mean_absolute_difference_in_changes_between_members_as_percent_of_their_mean_size": 8.7}}}]}